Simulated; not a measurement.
{"material": "P-3m1 TiS₂(0001) on P-4m2 AlInP₂(100) [zincblende (110)]", "family": "junctions of semiconductors and insulators", "design": {"substrate": "AlInP2", "film": "TiS2", "fit": 1}, "method": "One abrupt interface between two stoichiometric slabs in vacuum, at 0 K, with the film strained to the substrate. Indices are on the axes of each space group's standard setting. Each crystal was relaxed beforehand in r²SCAN+rVV10 in VASP. The learned potential PET-MAD ranked its faces and endings, and with D3 chose the arrangement, and but for magnetic metals and some other magnets set the film's thinning and inner displacements and each slab's far face, which DFT holds as they are. r²SCAN+rVV10 in our DFT code (PAW, 480 eV, dipole correction) relaxed up to 6 Å on each side of the interface, and the same atoms of each slab alone, for up to three pairs of endings. The values are those of the pair with the highest work of separation less the cost of its two cuts, which is the potential's less what the bare slabs gain in DFT. Band edges are those of the unstrained bulk crystals in HSE06, plus any spin–orbit shift from r²SCAN in VASP, lined up by the atoms' potentials in each slab's middle, and followed to the interface along any field there.", "check_against_measurements": {"summary": "The valence offsets were compared with published measurements on 103 pairs, whatever face was measured, and the conduction offsets on 40, many of them derived from measured gaps. They were 0.91 and 0.93 eV off (root mean square). Half of the valence offsets were within 0.38 eV, but 19 missed by over 1 eV, and the worst by 3.9 eV. Sorted afterwards, those with a face that is said to be made neutral by a partly filled plane, or with a warning of a field, did no better than predicting no change, and those with a gap of over 6 eV were about 1.2 eV off. The work and the dipole are unchecked. About a fifth of the library was added after this comparison: most of its magnets, ordered alloys and semimetals, every crystal of over 24 atoms, and those with Pr, Nd or a noble gas.", "properties": {"valence offset": {"bar": "missed, with a mean error in a change of 0.92 eV, against a bar of 0.35 and 1.76 for predicting no change", "least_change_taken_as_resolved": "0.95 eV"}, "conduction offset": {"bar": "missed, with a mean error in a change of 0.70 eV, against a bar of 0.35 and 1.42 for predicting no change", "least_change_taken_as_resolved": "0.95 eV"}}}, "warnings": ["Under this face, AlInP₂'s ordered cell has planes with unlike shares of In and Al, where a random alloy's are alike. So its bare levels and the values belong to this ordering and ending, and needn't be the alloy's.", "AlInP₂ is a small ordered cell, which stands for a crystal whose mixed atoms are usually disordered. Its gap and band edges may differ from a random one's by a few tenths of an eV.", "Nothing tests how far the two crystals would react in time, or whether this interface could be grown. Other faces, endings or oxygen contents can give very different values."], "caution": "Some of these results are doubtful; see the notes after them.", "substrate": {"formula": "AlInP2", "space_group": "P-4m2", "lattice_lengths_A": [4.0, 4.0, 5.688], "face": "(100)", "cells_in_the_ending": 1, "outer_planes_before_relaxing": "AlP, InP at 2.0 Å", "on_the_relaxed_bare_face": "each element's outermost atom lies at a depth of 0.0 Å for P, 0.7 Å for Al and 2.1 Å for In", "hse06_gap_eV": 2.19, "r2scan_rvv10_gap_without_spin_orbit_coupling_eV": 1.84, "spin_orbit_coupling_included": true, "bare_ionisation_energy_eV": 5.94, "bare_electron_affinity_eV": 3.76}, "film": {"formula": "TiS2", "space_group": "P-3m1", "lattice_lengths_A": [3.412, 3.412, 5.724], "face": "(0001)", "cells_in_the_ending": 1, "outer_planes_before_relaxing": "S, Ti at 1.4 Å, S at 2.8 Å", "on_the_relaxed_bare_face": "each element's outermost atom lies at a depth of 0.0 Å for S and 1.5 Å for Ti", "note": "The lattice lengths are the unstrained crystal's, and the bare levels the strained film's.", "hse06_gap_eV": 0.61, "r2scan_rvv10_gap_without_spin_orbit_coupling_eV": 0.12, "spin_orbit_coupling_included": false, "bare_ionisation_energy_eV": 6.11, "bare_electron_affinity_eV": 5.5}, "fit": "12 cells of TiS₂(0001) on 5 of AlInP₂(100), with [1-210] along [02-1], in 113.7 Å² and 244 atoms; the film is strained by −1.9% and −4.1% in the plane and +2.8% along its normal", "values": {"valence_offset_eV": 1.05, "conduction_offset_eV": -0.52, "work_of_separation_J_per_m2": 0.32, "shortest_distance_across_A": 2.14, "interface_dipole_eV": 1.22, "alignment": "straddling (type I), with the lower conduction edge in TiS₂ and the higher valence edge in TiS₂"}, "standard_errors": {}, "definitions": {"valence_offset_eV": "The film's valence edge less the substrate's.", "conduction_offset_eV": "The film's conduction edge less the substrate's.", "work_of_separation_J_per_m2": "The energy to part the interface into two relaxed slabs, with the film still strained.", "shortest_distance_across_A": "The shortest distance between an atom of the substrate and one of the film.", "interface_dipole_eV": "How far joining raises the film's levels against the substrate's, from where a common vacuum level puts them."}, "search": ["the learned potential PET-MAD, with D3's dispersion, relaxed 32 placings of 2 pairs of endings, and has a work of separation of 0.41 J/m² for this one", "AlInP₂ ends, before relaxing and in one cell of its face, in AlP, InP at 2.0 Å", "TiS₂ ends, before relaxing and in one cell of its face, in S, Ti at 1.4 Å, S at 2.8 Å", "AlInP₂'s indices are on its ordered cell's axes, and its (100) is the (110) face of its parent zincblende"], "other_endings": ["in the same DFT with AlInP₂ ending in InP, AlP at 2.0 Å, which ranks 0.03 J/m² behind: valence offset +0.17 eV, conduction offset −1.40 eV, dipole +0.51 eV and work of separation 0.29 J/m², with a bare ionisation energy of 5.78 eV for AlInP₂ and S–P nearest across (its joined cell's furthest atom, of In, moved 0.51 Å)"], "bonding": "shortest distance across 2.14 Å (S–P, the film's atom first); contacts within 1.17 times their covalent radii and 0.7 Å of both atoms' shortest: S–P 1.8 per nm² at 2.14–2.17 Å, S–Al 4.4 per nm² at 2.32–2.44 Å", "structure": {"cell_A": [[-7.999, 5.688, 0.0], [-4.0, -11.376, 0.0], [0.0, 0.0, 56.0]], "symbols": "In P Al P In P Al P In P Al P In P Al P In P Al P In P Al P In P Al P In P Al P In P Al P In P Al P In P Al P In P Al P In P Al P In P Al P In P Al P In P Al P In P Al P In P Al P In P Al P In P Al P In P Al P In P Al P In P Al P In P Al P In P Al P S Ti S S Ti S S Ti S S Ti S S Ti S S Ti S S Ti S S Ti S S Ti S S Ti S S Ti S S Ti S S Ti S S Ti S S Ti S S Ti S S Ti S S Ti S S Ti S S Ti S S Ti S S Ti S S Ti S S Ti S S Ti S S Ti S S Ti S S Ti S S Ti S S Ti S S Ti S S Ti S S Ti S S Ti S S Ti S S Ti S S Ti S S Ti S S Ti S S Ti S S Ti S S Ti S S Ti S S Ti S S Ti S S Ti S S Ti S S Ti S", "substrate_atoms": 100, "positions_from_the_learned_potential_A": [[-8.01, -6.11, 8.18], [-6.0, -1.75, 7.6], [-6.0, -2.87, 9.69], [-8.0, -4.16, 9.74], [-8.0, -5.71, 11.78], [-6.0, -1.58, 11.73], [-6.0, -2.84, 13.74], [-8.0, -4.14, 13.74], [-8.0, -5.69, 15.74], [-6.0, -1.55, 15.74], [-6.0, -2.84, 17.74], [-8.0, -4.14, 17.74], [-8.0, -5.69, 19.74], [-6.0, -1.55, 19.74], [-6.0, -2.8, 21.77], [-7.99, -4.11, 21.66], [-8.07, -5.77, 23.53], [-5.99, -1.56, 23.85], [-6.05, -3.3, 25.54], [-8.08, -4.39, 25.53], [-8.01, -0.42, 8.18], [-6.0, 3.94, 7.6], [-6.0, 2.82, 9.69], [-8.0, 1.53, 9.74], [-8.0, -0.02, 11.78], [-6.0, 4.11, 11.73], [-6.0, 2.84, 13.74], [-8.0, 1.55, 13.74], [-8.0, -0.0, 15.74], [-6.0, 4.14, 15.74], [-6.0, 2.84, 17.74], [-8.0, 1.55, 17.74], [-8.0, -0.0, 19.74], [-6.0, 4.14, 19.74], [-6.06, 2.86, 21.76], [-8.01, 1.53, 21.8], [-7.97, 0.01, 23.86], [-6.09, 4.13, 23.81], [-5.89, 2.68, 25.7], [-8.14, 1.74, 25.85], [-4.01, -6.11, 8.18], [-2.0, -1.75, 7.6], [-2.0, -2.87, 9.69], [-4.0, -4.16, 9.74], [-4.0, -5.71, 11.78], [-2.0, -1.58, 11.73], [-2.0, -2.84, 13.74], [-4.0, -4.14, 13.74], [-4.0, -5.69, 15.74], [-2.0, -1.55, 15.74], [-2.0, -2.84, 17.74], [-4.0, -4.14, 17.74], [-4.0, -5.69, 19.74], [-2.0, -1.55, 19.74], [-1.97, -2.82, 21.76], [-3.99, -4.07, 21.68], [-3.98, -5.76, 23.54], [-1.98, -1.49, 23.77], [-2.3, -2.87, 25.65], [-4.02, -4.39, 25.55], [-4.01, -0.42, 8.18], [-6.0, -7.44, 7.6], [-6.0, -8.56, 9.69], [-4.0, 1.53, 9.74], [-4.0, -0.02, 11.78], [-6.0, -7.27, 11.73], [-6.0, -8.53, 13.74], [-4.0, 1.55, 13.74], [-4.0, -0.0, 15.74], [-6.0, -7.24, 15.74], [-6.0, -8.53, 17.74], [-4.0, 1.55, 17.74], [-4.0, -0.0, 19.74], [-6.0, -7.24, 19.74], [-6.0, -8.6, 21.7], [-4.04, 1.57, 21.7], [-4.0, -0.01, 23.67], [-6.02, -7.21, 23.59], [-6.16, -8.29, 25.67], [-3.89, 1.52, 25.6], [-8.01, 5.27, 8.18], [-10.0, -1.75, 7.6], [-10.0, -2.87, 9.69], [-4.0, -9.85, 9.74], [-8.0, 5.67, 11.78], [-10.0, -1.58, 11.73], [-10.0, -2.84, 13.74], [-4.0, -9.83, 13.74], [0.0, 0.0, 15.74], [-10.0, -1.55, 15.74], [-10.0, -2.84, 17.74], [-4.0, -9.83, 17.74], [0.0, 0.0, 19.74], [-10.0, -1.55, 19.74], [-9.99, -2.87, 21.71], [-3.99, -9.88, 21.84], [-4.0, -11.27, 24.05], [-9.93, -1.52, 23.66], [-9.7, -2.77, 25.64], [-3.96, -9.29, 25.91], [-6.66, 1.14, 48.4], [-4.77, 0.98, 46.95], [-5.54, 2.73, 45.5], [-6.64, 1.17, 42.54], [-4.74, 1.01, 41.1], [-5.52, 2.76, 39.65], [-6.64, 1.17, 36.66], [-4.74, 1.01, 35.21], [-5.52, 2.76, 33.76], [-6.63, 1.14, 30.84], [-4.69, 1.0, 29.47], [-5.53, 2.83, 27.98], [-6.33, 4.46, 48.4], [-8.44, -7.08, 46.95], [-9.21, -5.33, 45.5], [-10.3, -6.89, 42.54], [-8.41, -7.04, 41.1], [-9.18, -5.3, 39.65], [-10.3, -6.89, 36.66], [-8.41, -7.04, 35.21], [-9.18, -5.3, 33.76], [-10.21, -6.91, 30.93], [-8.35, -6.95, 29.39], [-9.16, -5.29, 27.98], [-10.0, -3.6, 48.4], [-8.1, -3.76, 46.95], [-8.87, -2.01, 45.5], [-9.97, -3.57, 42.54], [-8.08, -3.73, 41.1], [-8.85, -1.98, 39.65], [-9.97, -3.57, 36.66], [-8.08, -3.73, 35.21], [-8.85, -1.98, 33.76], [-9.94, -3.49, 30.83], [-8.07, -3.73, 29.41], [-8.92, -1.99, 27.77], [-9.66, -0.28, 48.4], [-7.77, -0.44, 46.95], [-8.54, 1.31, 45.5], [-9.64, -0.25, 42.54], [-7.74, -0.41, 41.1], [-8.52, 1.33, 39.65], [-9.64, -0.25, 36.66], [-7.74, -0.41, 35.21], [-8.52, 1.33, 33.76], [-9.57, -0.24, 30.78], [-7.62, -0.43, 29.37], [-8.4, 1.33, 27.94], [-1.33, -2.65, 48.4], [-7.44, 2.88, 46.95], [-8.21, 4.63, 45.5], [-1.31, -2.62, 42.54], [-7.41, 2.91, 41.1], [-8.18, 4.65, 39.65], [-1.31, -2.62, 36.66], [-7.41, 2.91, 35.21], [-8.18, 4.65, 33.76], [-1.31, -2.64, 30.86], [-7.38, 2.98, 29.53], [-8.12, 4.67, 27.98], [-1.0, 0.66, 48.4], [-11.1, -5.18, 46.95], [-3.87, -9.12, 45.5], [-4.97, -10.68, 42.54], [-11.08, -5.15, 41.1], [-3.85, -9.09, 39.65], [-4.97, -10.68, 36.66], [-11.08, -5.15, 35.21], [-3.85, -9.09, 33.76], [-4.91, -10.65, 30.92], [-11.0, -5.2, 29.53], [-3.86, -9.21, 28.04], [-4.66, -7.39, 48.4], [-2.77, -7.55, 46.95], [-3.54, -5.8, 45.5], [-4.64, -7.36, 42.54], [-2.74, -7.52, 41.1], [-3.52, -5.78, 39.65], [-4.64, -7.36, 36.66], [-2.74, -7.52, 35.21], [-3.52, -5.78, 33.76], [-4.63, -7.33, 30.78], [-2.7, -7.42, 29.41], [-3.48, -5.71, 27.88], [-4.33, -4.08, 48.4], [-2.44, -4.23, 46.95], [-3.21, -2.48, 45.5], [-4.3, -4.05, 42.54], [-2.41, -4.2, 41.1], [-3.18, -2.46, 39.65], [-4.3, -4.05, 36.66], [-2.41, -4.2, 35.21], [-3.18, -2.46, 33.76], [-4.26, -4.03, 30.78], [-2.41, -4.2, 29.37], [-3.03, -2.37, 27.85], [-4.0, -0.76, 48.4], [-2.1, -0.92, 46.95], [-2.87, 0.83, 45.5], [-3.97, -0.73, 42.54], [-2.08, -0.88, 41.1], [-2.85, 0.86, 39.65], [-3.97, -0.73, 36.66], [-2.08, -0.88, 35.21], [-2.85, 0.86, 33.76], [-3.92, -0.73, 30.86], [-1.98, -0.83, 29.47], [-2.84, 0.87, 28.01], [-3.66, 2.56, 48.4], [-5.77, -8.97, 46.95], [-6.54, -7.22, 45.5], [-7.64, -8.79, 42.54], [-5.74, -8.94, 41.1], [-6.52, -7.2, 39.65], [-7.64, -8.79, 36.66], [-5.74, -8.94, 35.21], [-6.52, -7.2, 33.76], [-7.65, -8.74, 30.86], [-5.81, -8.97, 29.47], [-6.46, -7.22, 27.77], [-7.33, -5.5, 48.4], [-5.44, -5.66, 46.95], [-6.21, -3.91, 45.5], [-7.3, -5.47, 42.54], [-5.41, -5.62, 41.1], [-6.18, -3.88, 39.65], [-7.3, -5.47, 36.66], [-5.41, -5.62, 35.21], [-6.18, -3.88, 33.76], [-7.22, -5.43, 30.79], [-5.3, -5.59, 29.31], [-6.14, -3.77, 27.92], [-7.0, -2.18, 48.4], [-5.1, -2.34, 46.95], [-5.87, -0.59, 45.5], [-6.97, -2.15, 42.54], [-5.08, -2.3, 41.1], [-5.85, -0.56, 39.65], [-6.97, -2.15, 36.66], [-5.08, -2.3, 35.21], [-5.85, -0.56, 33.76], [-6.92, -2.15, 30.8], [-5.03, -2.23, 29.39], [-5.77, -0.52, 27.88]], "relaxed_positions_A": [[-8.01, -6.11, 8.18], [-6.0, -1.75, 7.6], [-6.0, -2.87, 9.69], [-8.0, -4.16, 9.74], [-8.0, -5.71, 11.78], [-6.0, -1.58, 11.73], [-6.0, -2.84, 13.74], [-8.0, -4.14, 13.74], [-8.0, -5.69, 15.74], [-6.0, -1.55, 15.74], [-6.0, -2.84, 17.74], [-8.0, -4.14, 17.74], [-8.0, -5.69, 19.74], [-6.0, -1.55, 19.74], [-6.0, -2.8, 21.78], [-7.99, -4.11, 21.66], [-8.07, -5.77, 23.53], [-6.0, -1.57, 23.87], [-6.04, -3.31, 25.56], [-8.07, -4.41, 25.56], [-8.01, -0.42, 8.18], [-6.0, 3.94, 7.6], [-6.0, 2.82, 9.69], [-8.0, 1.53, 9.74], [-8.0, -0.02, 11.78], [-6.0, 4.11, 11.73], [-6.0, 2.84, 13.74], [-8.0, 1.55, 13.74], [-8.0, 0.0, 15.74], [-6.0, 4.14, 15.74], [-6.0, 2.84, 17.74], [-8.0, 1.55, 17.74], [-8.0, 0.0, 19.74], [-6.0, 4.14, 19.74], [-6.05, 2.86, 21.76], [-8.0, 1.53, 21.8], [-7.97, 0.02, 23.86], [-6.08, 4.12, 23.82], [-5.87, 2.68, 25.71], [-8.12, 1.76, 25.84], [-4.01, -6.11, 8.18], [-2.0, -1.75, 7.6], [-2.0, -2.87, 9.69], [-4.0, -4.16, 9.74], [-4.0, -5.71, 11.78], [-2.0, -1.58, 11.73], [-2.0, -2.84, 13.74], [-4.0, -4.14, 13.74], [-4.0, -5.69, 15.74], [-2.0, -1.55, 15.74], [-2.0, -2.84, 17.74], [-4.0, -4.14, 17.74], [-4.0, -5.69, 19.74], [-2.0, -1.55, 19.74], [-1.97, -2.81, 21.77], [-3.98, -4.07, 21.68], [-3.98, -5.75, 23.54], [-1.97, -1.48, 23.79], [-2.3, -2.87, 25.67], [-4.01, -4.38, 25.55], [-4.01, -0.42, 8.18], [-6.0, -7.44, 7.6], [-6.0, -8.56, 9.69], [-4.0, 1.53, 9.74], [-4.0, -0.02, 11.78], [-6.0, -7.27, 11.73], [-6.0, -8.53, 13.74], [-4.0, 1.55, 13.74], [-4.0, 0.0, 15.74], [-6.0, -7.24, 15.74], [-6.0, -8.53, 17.74], [-4.0, 1.55, 17.74], [-4.0, 0.0, 19.74], [-6.0, -7.24, 19.74], [-6.0, -8.59, 21.71], [-4.04, 1.56, 21.71], [-4.0, -0.02, 23.69], [-6.01, -7.2, 23.6], [-6.15, -8.26, 25.68], [-3.86, 1.54, 25.6], [-8.01, 5.27, 8.18], [-10.0, -1.75, 7.6], [-10.0, -2.87, 9.69], [-4.0, -9.85, 9.74], [-8.0, 5.67, 11.78], [-10.0, -1.58, 11.73], [-10.0, -2.84, 13.74], [-4.0, -9.83, 13.74], [0.0, 0.0, 15.74], [-10.0, -1.55, 15.74], [-10.0, -2.84, 17.74], [-4.0, -9.83, 17.74], [0.0, 0.0, 19.74], [-10.0, -1.55, 19.74], [-9.99, -2.86, 21.72], [-3.99, -9.87, 21.85], [-4.0, -11.27, 24.03], [-9.93, -1.52, 23.67], [-9.68, -2.78, 25.65], [-3.95, -9.27, 25.9], [-6.64, 1.11, 48.4], [-4.75, 0.95, 46.95], [-5.52, 2.7, 45.5], [-6.61, 1.14, 42.54], [-4.72, 0.99, 41.09], [-5.49, 2.73, 39.65], [-6.61, 1.14, 36.66], [-4.72, 0.99, 35.21], [-5.49, 2.73, 33.76], [-6.62, 1.12, 30.86], [-4.69, 0.97, 29.5], [-5.54, 2.81, 28.01], [-6.31, 4.43, 48.4], [-8.41, -7.1, 46.95], [-9.18, -5.36, 45.5], [-10.28, -6.92, 42.54], [-8.39, -7.07, 41.09], [-9.16, -5.33, 39.65], [-10.28, -6.92, 36.66], [-8.39, -7.07, 35.21], [-9.16, -5.33, 33.76], [-10.22, -6.93, 30.96], [-8.38, -6.97, 29.41], [-9.16, -5.31, 28.01], [-9.97, -3.63, 48.4], [-8.08, -3.79, 46.95], [-8.85, -2.04, 45.5], [-9.95, -3.6, 42.54], [-8.05, -3.75, 41.09], [-8.83, -2.01, 39.65], [-9.95, -3.6, 36.66], [-8.05, -3.75, 35.21], [-8.83, -2.01, 33.76], [-9.94, -3.52, 30.84], [-8.07, -3.76, 29.44], [-8.9, -2.0, 27.78], [-9.64, -0.31, 48.4], [-7.74, -0.47, 46.95], [-8.52, 1.28, 45.5], [-9.61, -0.28, 42.54], [-7.72, -0.44, 41.09], [-8.49, 1.31, 39.65], [-9.61, -0.28, 36.66], [-7.72, -0.44, 35.21], [-8.49, 1.31, 33.76], [-9.58, -0.27, 30.81], [-7.64, -0.42, 29.38], [-8.4, 1.33, 27.95], [-1.31, -2.68, 48.4], [-7.41, 2.85, 46.95], [-8.18, 4.6, 45.5], [-1.28, -2.65, 42.54], [-7.39, 2.88, 41.09], [-8.16, 4.62, 39.65], [-1.28, -2.65, 36.66], [-7.39, 2.88, 35.21], [-8.16, 4.62, 33.76], [-1.31, -2.65, 30.88], [-7.4, 2.95, 29.54], [-8.12, 4.66, 28.0], [-0.97, 0.64, 48.4], [-11.08, -5.21, 46.95], [-3.85, -9.15, 45.5], [-4.95, -10.71, 42.54], [-11.05, -5.18, 41.09], [-3.83, -9.12, 39.65], [-4.95, -10.71, 36.66], [-11.05, -5.18, 35.21], [-3.83, -9.12, 33.76], [-4.91, -10.67, 30.93], [-11.01, -5.23, 29.54], [-3.86, -9.22, 28.04], [-4.64, -7.42, 48.4], [-2.75, -7.58, 46.95], [-3.52, -5.83, 45.5], [-4.61, -7.39, 42.54], [-2.72, -7.55, 41.09], [-3.49, -5.8, 39.65], [-4.61, -7.39, 36.66], [-2.72, -7.55, 35.21], [-3.49, -5.8, 33.76], [-4.62, -7.36, 30.79], [-2.71, -7.44, 29.41], [-3.48, -5.73, 27.92], [-4.31, -4.1, 48.4], [-2.41, -4.26, 46.95], [-3.18, -2.51, 45.5], [-4.28, -4.07, 42.54], [-2.39, -4.23, 41.09], [-3.16, -2.49, 39.65], [-4.28, -4.07, 36.66], [-2.39, -4.23, 35.21], [-3.16, -2.49, 33.76], [-4.26, -4.04, 30.81], [-2.38, -4.23, 29.39], [-3.03, -2.39, 27.87], [-3.97, -0.78, 48.4], [-2.08, -0.94, 46.95], [-2.85, 0.81, 45.5], [-3.95, -0.76, 42.54], [-2.05, -0.91, 41.09], [-2.83, 0.83, 39.65], [-3.95, -0.76, 36.66], [-2.05, -0.91, 35.21], [-2.83, 0.83, 33.76], [-3.93, -0.76, 30.89], [-2.0, -0.84, 29.48], [-2.84, 0.86, 28.04], [-3.64, 2.53, 48.4], [-5.75, -9.0, 46.95], [-6.52, -7.25, 45.5], [-7.61, -8.81, 42.54], [-5.72, -8.97, 41.09], [-6.49, -7.23, 39.65], [-7.61, -8.81, 36.66], [-5.72, -8.97, 35.21], [-6.49, -7.23, 33.76], [-7.64, -8.76, 30.88], [-5.81, -9.0, 29.48], [-6.46, -7.23, 27.79], [-7.31, -5.52, 48.4], [-5.41, -5.68, 46.95], [-6.18, -3.93, 45.5], [-7.28, -5.5, 42.54], [-5.39, -5.65, 41.09], [-6.16, -3.91, 39.65], [-7.28, -5.5, 36.66], [-5.39, -5.65, 35.21], [-6.16, -3.91, 33.76], [-7.22, -5.46, 30.81], [-5.28, -5.59, 29.37], [-6.14, -3.79, 27.95], [-6.97, -2.21, 48.4], [-5.08, -2.37, 46.95], [-5.85, -0.62, 45.5], [-6.95, -2.18, 42.54], [-5.05, -2.33, 41.09], [-5.83, -0.59, 39.65], [-6.95, -2.18, 36.66], [-5.05, -2.33, 35.21], [-5.83, -0.59, 33.76], [-6.93, -2.16, 30.82], [-5.05, -2.24, 29.41], [-5.78, -0.53, 27.91]], "largest_force_eV_per_A": 0.042}, "notes_on_the_results": {"warnings": ["In the slab of TiS₂, the elements' potentials have shifted from the bulk's by amounts that differ by 0.35 eV, and their mean places its edges.", "The joined cell has next to no gap in r²SCAN, so the offsets depend on how the states there are filled."]}, "run_times": ["structure search with the learned potential PET-MAD and D3 (244 atoms): 442 s on 16 vCPUs (AMD EPYC).", "r²SCAN+rVV10 potentials and edges of a bulk crystal in our DFT code, 2 runs (3 to 4 atoms): 5 to 9 s each on 16 vCPUs (AMD EPYC, Intel Xeon).", "HSE06 band edges of a bulk crystal in our DFT code, 2 runs (3 to 4 atoms): 7 to 12 s each on 16 vCPUs (AMD EPYC, Intel Xeon).", "r²SCAN+rVV10 relaxation of a slab in our DFT code, 5 runs (100 to 244 atoms): 41 to 881 s each on 16 vCPUs (Intel Xeon).", "r²SCAN+rVV10 single point of a slab in our DFT code, 5 runs (100 to 244 atoms): 32 to 275 s each on 16 vCPUs (Intel Xeon)."]}